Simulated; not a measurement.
{"reaction": "SiH2I2 + SiH4 → SiH3SiH2I + HI", "what": "Silylation in the gas: the SiH3 of SiH4 takes the place of I on Si, and that leaves with its H.", "about": "One reaction of two uncharged molecules in the gas. The first is a precursor for atomic layer or chemical vapour deposition, a fragment of one or the product of its earlier exchanges, and the other a co-reactant, etchant, by-product or radical that it may meet. Such reactions run where doses overlap, and are only analogues of those on a surface. The reaction was listed by rule, so the same pair may react faster in another way, and its molecules may never have been made. Each is taken as a monomer, though some, such as BH3 and many of Al's, dimerise. Formulas show which atoms are joined, and no multiple bonds.", "method": {"program": "PySCF 2.15.1, in Gaussian basis sets with density fitting. Elements beyond Kr have scalar-relativistic core potentials, and lighter ones no relativity.", "search": "The learned potential OrbMol-v2 searched each molecule's shapes, conformers and spins. It sought the path from random guesses with the bonds half made, and by drawing the free molecules together, and followed each saddle down on both sides. Isomers of one complex are taken to interconvert freely.", "structures": "The lowest few forms of each molecule and the lowest path's saddles were relaxed in ωB97X-D3(BJ), in def2-TZVP with def2-SVP on C and H. So were that path's intermediates, and the reactants' complex and the deepest one where the potential binds them by over 34 kJ/mol, in one whole spin. That functional also gave the harmonic vibrations (by finite differences), the dipoles, the Mayer bond orders and the Hirshfeld charges, whose free atoms are spherical, spin-restricted Hartree–Fock ones.", "energies": "Single points on those structures in def2-TZVPD, with no counterpoise correction. ωB97M-V is the main method, and each molecule has the spin that is lowest in it. Open shells are unrestricted, and so is a singlet saddle, pair's complex or molecule with a partly filled d shell, where ωB97X-D3(BJ) finds that lower. Those states were tested for stability only in that functional, from which the others start. The d⁰ molecules of Cr, Ru and Os were tested too, unless a doubt says otherwise, but are taken as open shells only where all four functionals prefer that by 8 kJ/mol or more, since exact exchange favours it. Other singlet molecules are restricted and untested. r²SCAN has no exact exchange, and usually puts barriers too low. Spin–orbit coupling is left out, but for the levels of free O, OH and halogen atoms, which are from separate first-order PBE0 runs in our DFT code.", "CCSD(T)": "On restricted Hartree–Fock orbitals with a frozen core, in def2-TZVPP, plus MP2's change on going to def2-QZVPP. It isn't extrapolated to a complete basis. Transition metals' outer s and p shells, and the d shells of Ga to Br and In to I, are correlated in these valence bases with no counterpoise correction, which overbinds their saddles and complexes (by up to 26 kJ/mol, or 39%, in a few tests in MP2).", "thermal_terms": "Ideal gases at 1 bar, of rigid rotors with unscaled harmonic vibrations, each in one conformer. The entropy of modes under about 100 cm⁻¹ is damped by Grimme's formula. All the methods share these terms.", "rates": "Transition-state theory from the free reactants over each saddle, with Eckart's tunnelling. That is in series with their meeting, as hard spheres 5 Å across, and with the products' parting, by detailed balance with such a meeting (or for a single product, with its falling apart at kT/h). They're forward rates, in the limit of high pressure, with any complex in a steady state. An error of 10 kJ/mol changes one eightfold at 300 °C. The shared entropies' error can be tenfold too, and isn't in the spread."}, "known_errors": ["Against measurements on small molecules, ωB97M-V missed three of our five marks. Its reaction enthalpies are off by 7 kJ/mol on average (8%) in 27 cases with no transition metal, which passed, and by 20 (24%) in 14 with one, which missed. Its 16 rates of abstraction are off threefold on average, which passed. Its 12 other rates are off twentyfold, and their changes between like cases by 106%, which missed. The worst are its only two of transition metals: Ti(NMe2)4 with NH3 is ten million times too slow, for no known reason, and Fe(CO)4 with H2, which changes spin, 20,000 times too fast. Its 20 activation energies are off by 7 kJ/mol (42%), which missed. In that order CCSD(T), which lacks that Ti case, is off by 6%, 16%, elevenfold, eightfold and 21%. Four more cases have no calculated rate. Nearly all the rates are of silanes and germanes, and none is of Mo, W, Ru, Rh or Ir, nor of an exchange between centres, a silylation, an addition to an oxo or a transfer of O.", "In 47 random cases with a rate, most of them small, a separate search from other random starts gave one over ten times higher in 1 (2%), by 300,000 times, and over ten times lower in 2.", "DFT refines only the potential's lowest saddle for a stage, unless that fails. "], "molecules": {"SiH2I2": {"spin": "singlet", "reacting_bonds": ["Si–I 2.41 Å, order 1.18"], "charges_e": ["Si +0.24"], "dipole_D": 0.84, "symmetry_number": 2}, "SiH4": {"spin": "singlet", "reacting_bonds": ["H–Si 1.48 Å, order 0.96"], "dipole_D": 0.0, "symmetry_number": 12}, "SiH3SiH2I": {"spin": "singlet", "reacting_bonds": ["Si–Si 2.32 Å, order 0.94"], "charges_e": ["Si +0.19"], "dipole_D": 1.35, "symmetry_number": 1}, "HI": {"spin": "singlet", "reacting_bonds": ["H–I 1.61 Å, order 0.99"], "dipole_D": 0.51, "symmetry_number": 1}}, "reaction_enthalpy_at_298_K_kJ_mol": {"ωB97M-V": 75.9, "PW6B95-D3(BJ)": 73.6, "PBE0-D3(BJ)": 67.5, "r²SCAN-D4": 71.6, "CCSD(T)": 74.0, "range": "8.4 kJ/mol, 12% of their mean size", "signs": "agree"}, "of_which_zero_point_kJ_mol": -5.3, "reaction_entropy_at_298_K_J_mol_K": 15.9, "ωB97M-V_reaction_free_energy_at_1_bar_kJ_mol": {"100 °C": 69.9, "200 °C": 68.2, "300 °C": 66.2, "400 °C": 64.1}, "paths": [{"whole_spin": "singlet", "tries": 192, "path": "The lowest found. A lower one may exist.", "stages": [{"saddle_between": "the reactants' complex and the products' complex, by descents in DFT", "imaginary_mode_cm-1": "697i", "enthalpy_over_the_free_reactants_at_298_K_kJ_mol": {"ωB97M-V": 206.3, "PW6B95-D3(BJ)": 186.2, "PBE0-D3(BJ)": 173.3, "r²SCAN-D4": 176.0, "CCSD(T)": 206.8, "range": "33.5 kJ/mol, 18% of their mean size", "signs": "agree"}, "of_which_zero_point_kJ_mol": 0.2, "entropy_at_298_K_J_mol_K": -131.7, "parting": ["Si–I 2.93 Å, order 0.51", "H–Si 1.73 Å, order 0.34"], "forming": ["Si–Si 2.59 Å, order 0.48", "H–I 2.12 Å, order 0.26"], "other_bonds_between_the_two": ["Si–H 1.65 Å, order 0.34"], "charge_on_the_first_reactants_atoms_e": -0.19, "structure_Å": "I 0.00 0.00 0.00; Si 1.84 -1.60 0.50; H 1.24 -2.42 1.56; H 2.22 -2.04 -0.85; I 4.26 -3.06 1.25; Si 3.06 0.53 1.34; H 3.01 1.28 0.07; H 4.43 0.47 1.89; H 2.07 0.91 2.36; H 3.29 -1.17 1.16"}]}], "rates": {"°C": [100, 200, 300, 400], "log10_rate_constant_cm3_per_molecule_and_s": {"ωB97M-V": [-42.0, -35.8, -31.7, -28.7], "PW6B95-D3(BJ)": [-39.2, -33.6, -29.8, -27.2], "PBE0-D3(BJ)": [-37.4, -32.2, -28.7, -26.2], "r²SCAN-D4": [-37.8, -32.5, -28.9, -26.4], "CCSD(T)": [-42.1, -35.8, -31.7, -28.8], "range": [4.7, 3.6, 3.0, 2.6]}, "ωB97M-V_log10_chance_per_collision": [-32.7, -26.5, -22.4, -19.5], "ωB97M-V_limited_at_300_°C_by": "a saddle", "ωB97M-V_tunnelling_factor_at_the_highest_saddle": [1.4, 1.2, 1.1, 1.1]}, "run_times": ["search over shapes, conformers and spins, with the learned potential OrbMol-v2, 4 runs (2 to 8 atoms): 7 to 13 s each on 4 vCPUs (AMD EPYC, Intel Xeon).", "ωB97X-D3(BJ) relaxations and vibrations, and single points in four functionals, in PySCF, 4 runs (2 to 8 atoms): 11 to 202 s each on 4 vCPUs (AMD EPYC).", "search for a reaction's path, with the learned potential OrbMol-v2, 2 runs (10 atoms): 147 to 318 s each on 16 vCPUs (AMD EPYC, Intel Xeon).", "ωB97X-D3(BJ) saddle search and vibrations, and single points in four functionals, in PySCF (10 atoms): 1,034 s on 8 vCPUs (AMD EPYC).", "CCSD(T) in a triple-zeta basis, and MP2 in that and a quadruple-zeta one, in PySCF (10 atoms): 706 s on 16 vCPUs (AMD EPYC).", "CCSD(T) in a triple-zeta basis, and MP2 in that and a quadruple-zeta one, in PySCF, 2 runs (5 to 8 atoms): 122 to 237 s each on 8 vCPUs (AMD EPYC).", "CCSD(T) in a triple-zeta basis, and MP2 in that and a quadruple-zeta one, in PySCF, 2 runs (2 to 5 atoms): 5 to 38 s each on 4 vCPUs (AMD EPYC)."]}